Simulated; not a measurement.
{"formula": "Zr5ZnSb9", "space_group": "P4/n", "property": "Bader charges", "method": {"name": "r²SCAN, with Bader's analysis of the density", "program": "our DFT code", "known_error": "In our tests on over 100 crystals, our DFT code's and VASP's mean charges of an element differed by 0.01 e in the median, and by about 0.3 e at most, in perchlorates, where our DFT code's match a calculation with all the electrons."}, "notes": ["Sites are numbered by element in the order of the structure's list, and are given only where an element's atoms differ by 0.05 e or more.", "A Bader charge is not an oxidation state: in a salt it's usually smaller, and in an alloy it also counts how the atoms share the space.", "Our own script averages the atoms' charges, and gives any maximum of the density on a bond between two like atoms of a non-metal or metalloid to those atoms.", "Electrons between the atoms, as in an electride, count as an atom's unless the density has a maximum there.", "The values leave out spin–orbit coupling."], "structure": {"origin_choice": 2, "cell": {"a": 8.973, "c": 8.755}, "sites": [["Zr", "2c", 0.25, 0.25, 0.258], ["Zr", "8g", 0.0492, 0.6477, 0.2648], ["Zn", "2a", 0.25, 0.75, 0], ["Sb", "2c", 0.25, 0.25, 0.6076], ["Sb", "8g", 0.0342, 0.1593, -0.0004], ["Sb", "8g", 0.051, 0.6504, 0.617]], "relaxed_in": "r²SCAN", "starting_structure": "a guess, made by putting other elements into another crystal's structure, and relaxing or resizing it with learned potentials"}, "values": {"mean_charges_e": {"Zr": 1.45, "Zn": -0.2, "Sb": -0.78}, "charges_of_unlike_sites_e": {"Sb1": -0.94, "Sb2": -0.6, "Sb3": -0.93}, "mean_basin_volumes_Å3": {"Zr": 15.8, "Zn": 16.8, "Sb": 28.5}}, "ground_state": {"method": "r²SCAN", "program": "our DFT code", "energy_above_hull_meV_per_atom": 7, "magnetic_order": "none"}, "run_times": {"this_property": ["Our DFT code, r²SCAN single point with Bader charges (30 atoms, 128 k-points): 69 s on 16 vCPUs (Intel Xeon)."]}}